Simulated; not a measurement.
{"film": "amorphous In–Ga–Zn oxide (In:Ga:Zn = 2:1:3)", "defect": "an added H₂ molecule", "series": "H₂ molecules in amorphous In–Ga–Zn oxide (In:Ga:Zn = 2:1:3), from site to site", "method": "Plane-wave PAW DFT in our DFT code, at the one k-point (¼, ¼, ¼) and at the film's own fixed lattice. r²SCAN found the structures, with the middle of a smooth cutoff at 330 eV in the searches and then at 540 eV. HSE06, DD-PBE0 and HISS are single points at those structures, at 510 eV. DD-PBE0 has 1/ε∞ = 0.26 of exact exchange, by the film's calculated ε∞, and HISS is a double range-separated hybrid. An even number of electrons was relaxed without spin, and then tested for a lower magnetic state in r²SCAN, but in the hybrids only at saddles with a narrow gap. \"HSE06, relaxed\" is no single point, but has each structure converged again in HSE06. At each charge DFT relaxed starting structures about the site, and for a full shell that stayed there a learned potential proposed more. The lowest form at the site was taken, which needn't be the lowest in the cell. Where hops were searched, it then settled, step by step, into any lower minimum that it reaches with its electrons kept, either over less than 0.2 eV or, if that minimum is no hop away, by a way no higher than its lowest hop. Values are for the settled form unless they say otherwise. Only intact H₂ was searched, and a split pair may lie lower. Its turning is treated as a harmonic vibration, which is crude in a wide void. A hop moves an O or H by over 1.5 Å to another site, or changes what an H is bonded to. It keeps any trapped electrons at every minimum and saddle on its way, and in r²SCAN has a barrier back of at least 0.15 eV. Its barrier is r²SCAN's highest saddle over the start, with no zero-point energy or correction for images. Where it has several, those within 0.1 eV of that one were tested too, and some lower ones, as where its prefactor is large. Its rate adds the waiting time over any of them that lengthens the wait by a quarter or more in some method. An untested one may still be the slowest. A rate is along that one way, and counts no time in any minimum but the start. A hop's end may fall further. A single hop may be undone, so these aren't the activation energies of diffusion. Climbing-image nudged elastic bands (NEBs) ran towards the likeliest neighbouring minima. A saddle was sought at each hump, and any that converged was relaxed down both sides, until saddles, or NEBs with no hump, joined the two ends, or a few rounds had run. The lowest hops found are given, with each sort of end in turn. Rates are from harmonic transition-state theory with quantum modes and no thermal expansion, times Skodje and Truhlar's tunnelling factor for a parabolic barrier. A prefactor is one saddle's rate divided by exp(−barrier/kT), so it includes the zero-point energy, which the barrier leaves out. Every method's rate has r²SCAN's prefactor, in which any other mode within 15 cm⁻¹ of zero counts as 15. The modes are the whole cell's, at the lower cutoff. Structures and charges are r²SCAN's. In, Ga and Zn count as bonded to O within 2.65, 2.35 and 2.5 Å, and to H within 2.45, 2.2 and 2.25. A bond to O is broken or made if it passes that by 0.15 Å on both sides. Coordinates are in Å from the O, the vacant site, the H or the middle of two H.", "film's_making": "The film is modelled by 7 cubic, periodic and stoichiometric cells of 162 atoms, with no surface and no hydrogen of their own. A learned potential cooled each from a melt, at 10 K/ps from 1,900 to 700 K, at no pressure. 3 more of this film's cells were dropped for beginning to crystallise. r²SCAN relaxed the cells to zero pressure, though a cube keeps a shear stress of about 1 GPa, and aged them: it put a vacancy (neutral, and +2) or a proton at each O, or a hydride beside each metal atom, relaxed, undid that and relaxed again, and kept any form that was over 0.04 eV lower with no O–O or metal–metal bond. A wider search can still find lower ones. A sputtered or ALD film isn't made so, and its structure may differ.", "known_errors": "At 34 sites r²SCAN's search was repeated with twice the effort and another seed. Of their 50 lowest barriers, 37 stayed within 0.05 eV. The rest moved by a median of 24%, and three several-fold, mostly as the defect began in another form. At the full cutoff and with opposite finite differences, 12 hops' r²SCAN prefactors moved by 0.08 of a decade (root mean square; 20%), but the harmonic approximation itself wasn't tested. Converged again in cells eight times as large, in r²SCAN at the lower cutoff, 61 barriers moved by 0.10 eV (root mean square; 12% of their mean), and most where the defect rearranges the film widely. Nine more had saddles whose filled level lay over r²SCAN's conduction edge or within 0.3 eV of it, and at least four of those ionised. Even with their electrons kept at the defect, the nine fell by 25% on average (17% in HSE06 at those structures), and two by over 75%. At the same structures, 31 r²SCAN barriers differed in VASP by 0.05 eV (root mean square; 6%). Against the RPA at the same structures, 36 barriers of defects with H were on average 12% lower in r²SCAN, and 7 to 8% in HSE06 and DD-PBE0, while HISS's scattered by 12%. For 24 of bare vacancies, the root mean square difference was 5% in HSE06 and DD-PBE0, 10% in r²SCAN and 14% in HISS.", "lab_check": "We found no measured barrier or rate that is known to be this defect's, so these values are unchecked. Models of films' anneals and transistors' drift that were built on like calculations have missed their tests against measurements.", "cell": {"atoms": "In24 Ga12 Zn36 O90", "side_Å": 12.56, "film's_density_g/cm³": 6.06}, "site": "cell 6, site 131, an O that was chosen beside its cell's widest void", "charges": [{"charge": "0", "start": {"hydrogen_is": "H₂", "hydrogen": [{"nearest_O_Å": 1.877, "other_H_Å": 0.749, "Bader_charge_e": 0.13}, {"nearest_O_Å": 2.384, "its_metals": "Zn at 2.20 Å (4 O)", "other_H_Å": 0.749, "Bader_charge_e": -0.16}]}, "search": "33 relaxations at neighbouring places, 30 NEBs and 35 saddles", "hops": [{"hop": "H₂ moves to another place", "saddles_on_the_way": 1, "H_moves_Å": [3.77, 4.86], "film's_change": {"furthest_move": "Zn by 0.40 Å", "bonds_made": "1 Zn–O"}, "saddle": {"its_unstable_mode_moves_most": "H", "hydrogen": [{"nearest_O_Å": 1.677, "its_metals": "In at 2.44 Å (6 O)", "other_H_Å": 0.761, "Bader_charge_e": 0.16}, {"nearest_O_Å": 2.143, "its_metals": "Zn at 2.06 Å (4 O), In at 2.19 Å (6 O)", "other_H_Å": 0.761, "Bader_charge_e": -0.19}], "atoms_within_3.5_Å_of_the_moving_H_xyz": "H 0.00 0.00 0.00; H 0.06 -0.64 -0.41; Zn -0.94 0.65 1.71; O 0.95 0.04 1.92; In 2.08 0.70 -0.07; O 0.76 1.52 -1.59; O -0.46 -1.58 -1.69; O -2.03 -0.90 1.00; O -0.75 2.46 1.01; Ga -2.31 -1.40 -0.96; In -0.35 0.24 -2.86; O 2.57 -1.22 -0.97; Zn -0.52 2.82 -0.96; O -2.45 -0.04 -2.31; Ga 1.39 -1.50 2.82", "imaginary_wavenumber_cm⁻¹": 237}, "end": {"hydrogen_is": "H₂", "hydrogen": [{"nearest_O_Å": 2.315, "other_H_Å": 0.747, "Bader_charge_e": -0.09}, {"nearest_O_Å": 1.959, "other_H_Å": 0.747, "Bader_charge_e": 0.05}]}, "end_over_the_start_eV": {"r²SCAN": 0.13, "HSE06": 0.14, "DD-PBE0": 0.14, "HISS": 0.17, "HSE06, relaxed": 0.14}, "barrier_eV": {"r²SCAN": 0.76, "HSE06": 0.75, "DD-PBE0": 0.75, "HISS": 0.77, "HSE06, relaxed": 0.75}, "barrier's_range_across_methods": {"eV": 0.02, "percent_of_their_mean": 3}, "zero-point_change_eV": 0.01, "rates": {"100 °C": {"prefactor_THz": 6.3, "log10_of_the_rate_per_second": {"r²SCAN": 2.5, "HSE06": 2.7, "DD-PBE0": 2.6, "HISS": 2.4, "HSE06, relaxed": 2.7}, "range_in_decades": 0.3, "H's_rate_over_D's": 1.2}, "250 °C": {"prefactor_THz": 7.2, "log10_of_the_rate_per_second": {"r²SCAN": 5.5, "HSE06": 5.6, "DD-PBE0": 5.6, "HISS": 5.4, "HSE06, relaxed": 5.6}, "range_in_decades": 0.2, "H's_rate_over_D's": 1.3}, "400 °C": {"prefactor_THz": 7.5, "log10_of_the_rate_per_second": {"r²SCAN": 7.2, "HSE06": 7.3, "DD-PBE0": 7.2, "HISS": 7.1, "HSE06, relaxed": 7.3}, "range_in_decades": 0.2, "H's_rate_over_D's": 1.3}}}, {"hop": "from H₂ to one H on metal and a hydroxyl", "saddles_on_the_way": 1, "H_moves_Å": [1.54, 2.03], "film's_change": {"furthest_move": "O by 0.64 Å", "move_over_0.5_Å": "1 O", "bonds_broken": "1 In–O"}, "saddle": {"its_unstable_mode_moves_most": "H", "hydrogen": [{"nearest_O_Å": 2.214, "its_metals": "In at 1.99 Å (5 O)", "other_H_Å": 0.912, "Bader_charge_e": -0.36}, {"nearest_O_Å": 1.303, "next_O_Å": 2.7, "between_those_O_Å": 3.15, "nearest_O's_metals": "Zn at 1.95 Å (4 O), Ga at 1.97 Å (5 O), Zn at 2.01 Å (4 O)", "its_metals": "In at 2.24 Å (5 O)", "other_H_Å": 0.912, "Bader_charge_e": 0.35}], "atoms_within_3.5_Å_of_the_moving_H_xyz": "H 0.00 0.00 0.00; H 0.55 -0.71 0.16; O -0.79 0.99 -0.30; In -0.68 -1.52 1.49; Ga -1.09 0.13 -2.05; Zn 0.35 2.27 0.63; O 2.13 1.46 0.78; O 0.79 -0.03 -2.58; O -1.27 -1.72 -1.90; O 0.98 -0.57 2.65; Zn -2.75 1.31 -0.01; Ga 2.57 -0.05 1.80; O 0.32 -3.12 0.36; O -2.58 -1.78 0.67; Zn 0.00 -3.09 -1.58; Zn -0.16 0.95 3.35", "imaginary_wavenumber_cm⁻¹": 703}, "end": {"hydrogen_is": "one H on metal and a hydroxyl", "hydrogen": [{"nearest_O_Å": 2.243, "its_metals": "In at 1.79 Å (4 O)", "other_H_Å": 1.235, "Bader_charge_e": -0.41}, {"nearest_O_Å": 1.015, "next_O_Å": 2.8, "between_those_O_Å": 3.16, "nearest_O's_metals": "Zn at 2.02 Å (4 O), Ga at 2.05 Å (5 O), Zn at 2.06 Å (4 O)", "other_H_Å": 1.235, "Bader_charge_e": 0.53}]}, "end_over_the_start_eV": {"r²SCAN": 0.62, "HSE06": 0.46, "DD-PBE0": 0.46, "HISS": 0.38, "HSE06, relaxed": 0.45}, "barrier_eV": {"r²SCAN": 0.82, "HSE06": 0.77, "DD-PBE0": 0.77, "HISS": 0.77, "HSE06, relaxed": 0.77}, "barrier's_range_across_methods": {"eV": 0.05, "percent_of_their_mean": 7}, "zero-point_change_eV": -0.01, "rates": {"100 °C": {"prefactor_THz": 13.0, "log10_of_the_rate_per_second": {"r²SCAN": 2.1, "HSE06": 2.8, "DD-PBE0": 2.7, "HISS": 2.7, "HSE06, relaxed": 2.8}, "range_in_decades": 0.7, "H's_rate_over_D's": 2.3}, "250 °C": {"prefactor_THz": 8.8, "log10_of_the_rate_per_second": {"r²SCAN": 5.1, "HSE06": 5.5, "DD-PBE0": 5.5, "HISS": 5.5, "HSE06, relaxed": 5.6}, "range_in_decades": 0.5, "H's_rate_over_D's": 2.1}, "400 °C": {"prefactor_THz": 6.6, "log10_of_the_rate_per_second": {"r²SCAN": 6.7, "HSE06": 7.1, "DD-PBE0": 7.0, "HISS": 7.0, "HSE06, relaxed": 7.1}, "range_in_decades": 0.4, "H's_rate_over_D's": 1.9}}}, {"hop": "from H₂ to one H on metal and a hydroxyl", "saddles_on_the_way": 2, "H_moves_Å": [1.11, 2.19], "film's_change": {"furthest_move": "Zn by 0.98 Å", "move_over_0.5_Å": "3 Zn and 1 O", "bonds_broken": "5 Zn–O", "bonds_made": "5 Zn–O"}, "saddle": {"its_unstable_mode_moves_most": "H", "hydrogen": [{"nearest_O_Å": 2.216, "its_metals": "Zn at 1.94 Å (4 O)", "other_H_Å": 1.029, "Bader_charge_e": -0.42}, {"nearest_O_Å": 1.194, "next_O_Å": 2.6, "between_those_O_Å": 3.42, "nearest_O's_metals": "Zn at 1.98 Å (4 O), In at 2.22 Å (5 O), In at 2.25 Å (6 O)", "other_H_Å": 1.029, "Bader_charge_e": 0.4}], "atoms_within_3.5_Å_of_the_moving_H_xyz": "H 0.00 0.00 0.00; H 0.60 0.80 -0.24; O -0.82 -0.85 0.17; Zn 1.97 -0.51 -0.65; Zn -0.94 -1.13 -1.78; In -1.93 0.75 1.30; O 2.29 0.10 1.23; O 1.01 -0.83 -2.30; Ga 1.47 1.75 1.55; O -0.18 1.42 2.41; Zn 1.68 -1.99 1.66; O -2.33 0.18 -2.04; O 1.73 -2.63 -0.25; O -1.87 2.56 -0.10; In -1.47 -2.59 1.39; O -0.23 1.93 -2.65; O -1.74 -1.03 2.70", "imaginary_wavenumber_cm⁻¹": 817}, "end": {"hydrogen_is": "one H on metal and a hydroxyl", "hydrogen": [{"nearest_O_Å": 2.345, "its_metals": "Ga at 1.75 Å (4 O), Zn at 1.80 Å (4 O)", "other_H_Å": 2.411, "Bader_charge_e": -0.45}, {"nearest_O_Å": 0.966, "next_O_Å": 2.45, "between_those_O_Å": 3.4, "nearest_O's_metals": "Zn at 2.00 Å (4 O), In at 2.30 Å (6 O), In at 2.33 Å (5 O)", "other_H_Å": 2.411, "Bader_charge_e": 0.54}]}, "end_over_the_start_eV": {"r²SCAN": 0.62, "HSE06": 0.61, "DD-PBE0": 0.62, "HISS": 0.81, "HSE06, relaxed": 0.6}, "barrier_eV": {"r²SCAN": 0.87, "HSE06": 0.9, "DD-PBE0": 0.92, "HISS": 1.13, "HSE06, relaxed": 0.89}, "barrier's_range_across_methods": {"eV": 0.26, "percent_of_their_mean": 28}, "zero-point_change_eV": -0.13, "rates": {"100 °C": {"prefactor_THz": 2800.0, "log10_of_the_rate_per_second": {"r²SCAN": 3.8, "HSE06": 3.3, "DD-PBE0": 3.1, "HISS": 0.2, "HSE06, relaxed": 3.4}, "range_in_decades": 3.5, "H's_rate_over_D's": 3.4}, "250 °C": {"prefactor_THz": 930.0, "log10_of_the_rate_per_second": {"r²SCAN": 6.6, "HSE06": 6.3, "DD-PBE0": 6.1, "HISS": 4.1, "HSE06, relaxed": 6.4}, "range_in_decades": 2.5, "H's_rate_over_D's": 2.7}, "400 °C": {"prefactor_THz": 500.0, "log10_of_the_rate_per_second": {"r²SCAN": 8.2, "HSE06": 8.0, "DD-PBE0": 7.8, "HISS": 6.3, "HSE06, relaxed": 8.0}, "range_in_decades": 2.0, "H's_rate_over_D's": 2.3}}}]}], "note_on_the_runs": "A run of rough relaxations has up to four, with the time of all and the steps of the longest.", "run_times": ["rough r²SCAN relaxations of a search, in our DFT code, 9 runs (164 atoms): 120 to 395 s each on 8 vCPUs (AMD EPYC).", "rough r²SCAN bands, with their saddles and descents, in our DFT code, 30 runs (164 atoms): 80 to 1,493 s each on 8 vCPUs (AMD EPYC).", "r²SCAN saddle search and single point, in our DFT code, 3 runs (164 atoms): 172 to 207 s each on 8 vCPUs (AMD EPYC).", "single points in HSE06, DD-PBE0, HISS, with the search for lower states, in our DFT code, 6 runs (164 atoms): 35 to 40 s each on one H200.", "HSE06 saddle search and single point, in our DFT code, 3 runs (164 atoms): 23 to 25 s each on one H200.", "r²SCAN relaxation and single point, in our DFT code, 3 runs (164 atoms): 150 to 230 s each on 8 vCPUs (AMD EPYC).", "HSE06 relaxation and single point, in our DFT code, 3 runs (164 atoms): 19 to 22 s each on one H200.", "the whole cell's rough r²SCAN force constants, by finite differences, in our DFT code, 4 runs (164 atoms): 154 to 181 s each on one H200."]}